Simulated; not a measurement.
{"series": "Adsorption of ammonia and the methylamines on Mo(110), with half a layer of O in threefold hollows (2×1)", "what_changes": "the number of methyl groups", "about": "These values are gathered from the members' own records, and the series may have further members that aren't given here. A pair of members is compared in the methods that have both. The methods disagree on it if two put it in opposite orders, each by more than any stated margin, and it's otherwise too close to tell if one is within that margin. Signs are counted likewise. A percentage is null where the mean size is within the margin. Agreement between methods doesn't show that they're right.", "quantities": [{"quantity": "adsorption energy, in eV", "methods_and_checks": ["Plane-wave PAW DFT, with one adsorbate in a periodic slab's cell. A learned potential proposed the poses, r²SCAN+rVV10 relaxed the best, and the other functionals took its lowest structure, which they relaxed again on metals and left as it was elsewhere, so another form may be lower in them. Each value is for the lowest structure found in which the adsorbate stays whole, counted from the clean slab and the free adsorbate, and is negative for binding. A member that reacted in every start, or in effect in its lowest structure, is missing. Reactions weren't searched for and no barrier was calculated, so a member with no remark on a lower product may be only metastable too. Members can also differ in their cell, as each one's coverage shows, and unlike surfaces in their slab's thickness and in how fully they're ended."], "members": [{"member": "NH3", "note": "0.9 per nm²; N bonded to the surface's Mo at 2.30 Å; its class is unchecked against measurements", "r²SCAN+rVV10": -1.19, "rev-vdW-DF2": -1.1, "vdW-DF2": -0.89, "RPBE": -0.57}, {"member": "HNMe2", "note": "0.9 per nm²; N bonded to the surface's Mo at 2.38 Å, hydrogen-bonded; its class is unchecked against measurements", "r²SCAN+rVV10": -1.42, "rev-vdW-DF2": -1.28, "vdW-DF2": -1.05}, {"member": "NMe3", "note": "0.9 per nm²; N bonded to the surface's Mo at 2.64 Å; its class is unchecked against measurements", "r²SCAN+rVV10": -1.07, "rev-vdW-DF2": -0.9, "vdW-DF2": -0.77}], "agreement": {"margin": 0.05, "all methods": {"on_each_member's_sign": {"agree": 3, "disagree": 0}, "on_each_pair's_order": {"agree": 3, "disagree": 0}}, "rev-vdW-DF2 against r²SCAN+rVV10": {"on_each_member's_sign": {"agree": 3, "disagree": 0}, "on_each_pair's_order": {"agree": 3, "disagree": 0}, "mean_difference": 0.133, "mean_absolute_difference_as_percent_of_the_mean_size": 10.9, "mean_absolute_difference_in_changes_between_members_as_percent_of_their_mean_size": 22.9}, "vdW-DF2 against r²SCAN+rVV10": {"on_each_member's_sign": {"agree": 3, "disagree": 0}, "on_each_pair's_order": {"agree": 3, "disagree": 0}, "mean_difference": 0.323, "mean_absolute_difference_as_percent_of_the_mean_size": 26.4, "mean_absolute_difference_in_changes_between_members_as_percent_of_their_mean_size": 20.0}}}]}